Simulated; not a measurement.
{"reaction": "ZrCl4 + SiH(CH3)3 → ZrHCl3 + SiCl(CH3)3", "what": "Exchange of ligands in the gas: Cl on Zr changes places with H on the Si of SiH(CH3)3.", "about": "One reaction of two uncharged molecules in the gas. The first is a precursor for atomic layer or chemical vapour deposition, a fragment of one or the product of its earlier exchanges, and the other a co-reactant, etchant, by-product or radical that it may meet. Such reactions run where doses overlap, and are only analogues of those on a surface. The reaction was listed by rule, so the same pair may react faster in another way, and its molecules may never have been made. Each is taken as a monomer, though some, such as BH3 and many of Al's, dimerise. Formulas show which atoms are joined, and no multiple bonds.", "method": {"program": "PySCF 2.15.1, in Gaussian basis sets with density fitting. Elements beyond Kr have scalar-relativistic core potentials, and lighter ones no relativity.", "search": "The learned potential OrbMol-v2 searched each molecule's shapes, conformers and spins. It sought the path from random guesses with the bonds half made, and by drawing the free molecules together, and followed each saddle down on both sides. Isomers of one complex are taken to interconvert freely.", "structures": "The lowest few forms of each molecule and the lowest path's saddles were relaxed in ωB97X-D3(BJ), in def2-TZVP with def2-SVP on C and H. So were that path's intermediates, and the reactants' complex and the deepest one where the potential binds them by over 34 kJ/mol, in one whole spin. That functional also gave the harmonic vibrations (by finite differences), the dipoles, the Mayer bond orders and the Hirshfeld charges, whose free atoms are spherical, spin-restricted Hartree–Fock ones.", "energies": "Single points on those structures in def2-TZVPD, with no counterpoise correction. ωB97M-V is the main method, and each molecule has the spin that is lowest in it. Open shells are unrestricted, and so is a singlet saddle, pair's complex or molecule with a partly filled d shell, where ωB97X-D3(BJ) finds that lower. Those states were tested for stability only in that functional, from which the others start. The d⁰ molecules of Cr, Ru and Os were tested too, unless a doubt says otherwise, but are taken as open shells only where all four functionals prefer that by 8 kJ/mol or more, since exact exchange favours it. Other singlet molecules are restricted and untested. r²SCAN has no exact exchange, and usually puts barriers too low. Spin–orbit coupling is left out, but for the levels of free O, OH and halogen atoms, which are from separate first-order PBE0 runs in our DFT code.", "CCSD(T)": "On restricted Hartree–Fock orbitals with a frozen core, in def2-TZVPP, plus MP2's change on going to def2-QZVPP. It isn't extrapolated to a complete basis. Transition metals' outer s and p shells, and the d shells of Ga to Br and In to I, are correlated in these valence bases with no counterpoise correction, which overbinds their saddles and complexes (by up to 26 kJ/mol, or 39%, in a few tests in MP2).", "thermal_terms": "Ideal gases at 1 bar, of rigid rotors with unscaled harmonic vibrations, each in one conformer. The entropy of modes under about 100 cm⁻¹ is damped by Grimme's formula. All the methods share these terms.", "rates": "Transition-state theory from the free reactants over each saddle, with Eckart's tunnelling. That is in series with their meeting, as hard spheres 5 Å across, and with the products' parting, by detailed balance with such a meeting (or for a single product, with its falling apart at kT/h). They're forward rates, in the limit of high pressure, with any complex in a steady state. An error of 10 kJ/mol changes one eightfold at 300 °C. The shared entropies' error can be tenfold too, and isn't in the spread."}, "known_errors": ["Against measurements on small molecules, ωB97M-V missed three of our five marks. Its reaction enthalpies are off by 7 kJ/mol on average (8%) in 27 cases with no transition metal, which passed, and by 20 (24%) in 14 with one, which missed. Its 16 rates of abstraction are off threefold on average, which passed. Its 12 other rates are off twentyfold, and their changes between like cases by 106%, which missed. The worst are its only two of transition metals: Ti(NMe2)4 with NH3 is ten million times too slow, for no known reason, and Fe(CO)4 with H2, which changes spin, 20,000 times too fast. Its 20 activation energies are off by 7 kJ/mol (42%), which missed. In that order CCSD(T), which lacks that Ti case, is off by 6%, 16%, elevenfold, eightfold and 21%. Four more cases have no calculated rate. Nearly all the rates are of silanes and germanes, and none is of Mo, W, Ru, Rh or Ir, nor of an exchange between centres, a silylation, an addition to an oxo or a transfer of O.", "In 47 random cases with a rate, most of them small, a separate search from other random starts gave one over ten times higher in 1 (2%), by 300,000 times, and over ten times lower in 2.", "DFT refines only the potential's lowest saddle for a stage, unless that fails. "], "molecules": {"ZrCl4": {"spin": "singlet", "reacting_bonds": ["Zr–Cl 2.31 Å, order 1.12"], "charges_e": ["Zr +0.63"], "dipole_D": 0.01, "symmetry_number": 12}, "SiH(CH3)3": {"spin": "singlet", "reacting_bonds": ["Si–H 1.49 Å, order 0.94"], "charges_e": ["Si +0.36"], "dipole_D": 0.64, "symmetry_number": 3}, "ZrHCl3": {"spin": "singlet", "reacting_bonds": ["Zr–H 1.82 Å, order 0.98"], "charges_e": ["Zr +0.64"], "dipole_D": 0.07, "symmetry_number": 3}, "SiCl(CH3)3": {"spin": "singlet", "reacting_bonds": ["Si–Cl 2.08 Å, order 1.09"], "charges_e": ["Si +0.39"], "dipole_D": 2.32, "symmetry_number": 3}}, "reaction_enthalpy_at_298_K_kJ_mol": {"ωB97M-V": 78.8, "PW6B95-D3(BJ)": 87.5, "PBE0-D3(BJ)": 86.0, "r²SCAN-D4": 90.6, "CCSD(T)": 89.2, "range": "11.8 kJ/mol, 14% of their mean size", "signs": "agree"}, "of_which_zero_point_kJ_mol": -4.2, "reaction_entropy_at_298_K_J_mol_K": 12.8, "ωB97M-V_reaction_free_energy_at_1_bar_kJ_mol": {"100 °C": 73.8, "200 °C": 72.1, "300 °C": 70.3, "400 °C": 68.4}, "paths": [{"whole_spin": "singlet", "tries": 128, "path": "The lowest found. A lower one may exist.", "stages": [{"saddle_between": "the reactants' complex and the products' complex, by descents on the potential, whose saddle is like this one", "imaginary_mode_cm-1": "130i", "enthalpy_over_the_free_reactants_at_298_K_kJ_mol": {"ωB97M-V": 89.1, "PW6B95-D3(BJ)": 84.3, "PBE0-D3(BJ)": 81.3, "r²SCAN-D4": 88.6, "CCSD(T)": 93.8, "range": "12.5 kJ/mol, 14% of their mean size", "signs": "agree"}, "of_which_zero_point_kJ_mol": 3.5, "entropy_at_298_K_J_mol_K": -161.7, "parting": ["Zr–Cl 2.51 Å, order 0.62", "Si–H 1.76 Å, order 0.35"], "forming": ["Zr–H 1.88 Å, order 0.56", "Si–Cl 2.39 Å, order 0.58"], "other_bonds_between_the_two": ["Zr–Si 3.14 Å, order 0.21"], "charge_on_the_first_reactants_atoms_e": -0.1, "structure_Å": "Zr 0.00 0.00 0.00; Cl -1.57 1.10 -1.35; Cl 0.01 1.28 1.93; Cl 0.77 -2.12 1.11; Cl 1.96 0.21 -1.26; C -2.65 -3.27 0.04; H -3.30 -2.53 -0.43; H -2.77 -3.18 1.13; H -2.96 -4.28 -0.25; Si -0.86 -2.99 -0.41; H -1.32 -1.33 -0.06; C -0.43 -2.47 -2.15; H -0.60 -3.34 -2.81; H -1.04 -1.63 -2.53; H 0.63 -2.21 -2.26; C -0.04 -4.67 -0.18; H 1.03 -4.65 -0.43; H -0.54 -5.39 -0.84; H -0.14 -5.03 0.86"}], "lowest_complexes_found": [{"what": "the reactants' complex", "enthalpy_over_the_free_reactants_at_298_K_kJ_mol": {"ωB97M-V": -30.4, "PW6B95-D3(BJ)": -32.4, "PBE0-D3(BJ)": -33.1, "r²SCAN-D4": -28.4, "range": "4.7 kJ/mol, 15% of their mean size", "signs": "agree"}, "entropy_at_298_K_J_mol_K": -138.1, "parting": ["Zr–Cl 2.34 Å, order 1.06", "Si–H 1.51 Å, order 0.69"], "forming": ["Zr–H 2.14 Å, order 0.21", "Si–Cl 3.66 Å, order 0.00"], "charge_on_the_first_reactants_atoms_e": -0.12}]}], "rates": {"°C": [100, 200, 300, 400], "log10_rate_constant_cm3_per_molecule_and_s": {"ωB97M-V": [-27.4, -24.7, -22.9, -21.7], "PW6B95-D3(BJ)": [-26.8, -24.2, -22.5, -21.3], "PBE0-D3(BJ)": [-26.4, -23.9, -22.2, -21.1], "r²SCAN-D4": [-27.4, -24.7, -22.9, -21.6], "CCSD(T)": [-28.1, -25.2, -23.4, -22.0], "range": [1.7, 1.3, 1.2, 0.9]}, "ωB97M-V_log10_chance_per_collision": [-17.9, -15.2, -13.5, -12.3], "ωB97M-V_limited_at_300_°C_by": "a saddle", "ωB97M-V_tunnelling_factor_at_the_highest_saddle": [1.0, 1.0, 1.0, 1.0]}, "run_times": ["search over shapes, conformers and spins, with the learned potential OrbMol-v2, 4 runs (5 to 14 atoms): 13 to 29 s each on 4 vCPUs (AMD EPYC, Intel Xeon).", "ωB97X-D3(BJ) relaxations and vibrations, and single points in four functionals, in PySCF, 3 runs (5 to 14 atoms): 91 to 279 s each on 8 vCPUs (AMD EPYC, Intel Xeon).", "ωB97X-D3(BJ) relaxations and vibrations, and single points in four functionals, in PySCF (14 atoms): 213 s on 4 vCPUs (AMD EPYC).", "search for a reaction's path, with the learned potential OrbMol-v2, 2 runs (19 atoms): 514 to 561 s each on 16 vCPUs (AMD EPYC).", "ωB97X-D3(BJ) saddle search and vibrations, and single points in four functionals, in PySCF (19 atoms): 1,399 s on 16 vCPUs (AMD EPYC).", "ωB97X-D3(BJ) relaxation of a complex, its vibrations, and single points in four functionals, in PySCF (19 atoms): 1,286 s on 16 vCPUs (AMD EPYC).", "CCSD(T) in a triple-zeta basis, and MP2 in that and a quadruple-zeta one, in PySCF (19 atoms): 9,497 s on 32 vCPUs (AMD EPYC).", "CCSD(T) in a triple-zeta basis, and MP2 in that and a quadruple-zeta one, in PySCF, 3 runs (5 to 14 atoms): 118 to 525 s each on 8 vCPUs (AMD EPYC, Intel Xeon).", "CCSD(T) in a triple-zeta basis, and MP2 in that and a quadruple-zeta one, in PySCF (14 atoms): 504 s on 16 vCPUs (AMD EPYC)."]}